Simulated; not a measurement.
{"series": "Selective deposition: Hf(NO₃)₄ [tetrakis(nitrato)hafnium] on a layer of BuSH [butanethiol] on each surface", "what_changes": "the surface", "about": "These values are gathered from the members' own records, and the series may have further members that aren't given here. A pair of members is compared in the methods that have both. The methods disagree on it if two put it in opposite orders, each by more than any stated margin, and it's otherwise too close to tell if one is within that margin. Signs are counted likewise. A percentage is null where the mean size is within the margin. Agreement between methods doesn't show that they're right.", "quantities": [{"quantity": "the whole precursor's adsorption energy on the full layer, in eV", "methods_and_checks": ["Plane-wave PAW DFT on slabs in the DFT code. Learned potentials proposed the structures, r²SCAN+rVV10 converged them, and any other method is a single point on those. Energies have no zero-point terms. Each member has the fastest of its searched reactions, by transition-state theory at 250 °C and 10 Pa, so the sort can change along the series. A product can fall back until its by-product leaves, or until a further step uses it up, which is assumed to take a second. An H atom that splits off an arriving molecule on a metal is assumed not to return. The layer is one packing in a small periodic cell, on an ideal slab, and a missing molecule repeats in every cell. A real layer has a range of gaps, and boundaries and dirt, and can spread aside to make room. A co-reactant can also change it, as by hydrolysing a silane's remaining ligands. So these numbers don't say whether a real film grows. No barrier in a layer has been checked against a measurement. Forty cases on layers were searched again, from another seed and with twice the effort. In r²SCAN+rVV10, 76 bound states moved by 0.06 eV on average (5% of the binding), and three were lower by 0.2 to 0.9 eV. 126 reactions' tops moved by 0.15 eV (13% of their mean distance from the gas's level): 12 were lower by 0.2 to 1.3 eV, and 14 higher by 0.2 to 1.0. So the fastest rate at 250 °C moved over a hundredfold on 17 of 75 faces. Both searches share their potentials and their rules for sites, and can miss the same path. These are calculated steps on ideal slabs, and no forecast of whether or where a film grows, even where the methods agree. A rule that we built on such steps called 22 of 50 published cases of selective deposition rightly (44%), where always saying “no selectivity” gets 25."], "members": [{"member": "bare Ru(0001)", "note": "It's held by a transfer of charge, with no bond, and so this depends on its coverage.", "r²SCAN+rVV10": -0.78, "rev-vdW-DF2": -0.79, "optB88-vdW": -1.03}]}, {"quantity": "the energy of the fastest reaction's top on the full layer, from the reactants, in eV", "methods_and_checks": ["Plane-wave PAW DFT on slabs in the DFT code. Learned potentials proposed the structures, r²SCAN+rVV10 converged them, and any other method is a single point on those. Energies have no zero-point terms. Each member has the fastest of its searched reactions, by transition-state theory at 250 °C and 10 Pa, so the sort can change along the series. A product can fall back until its by-product leaves, or until a further step uses it up, which is assumed to take a second. An H atom that splits off an arriving molecule on a metal is assumed not to return. The layer is one packing in a small periodic cell, on an ideal slab, and a missing molecule repeats in every cell. A real layer has a range of gaps, and boundaries and dirt, and can spread aside to make room. A co-reactant can also change it, as by hydrolysing a silane's remaining ligands. So these numbers don't say whether a real film grows. No barrier in a layer has been checked against a measurement. Forty cases on layers were searched again, from another seed and with twice the effort. In r²SCAN+rVV10, 76 bound states moved by 0.06 eV on average (5% of the binding), and three were lower by 0.2 to 0.9 eV. 126 reactions' tops moved by 0.15 eV (13% of their mean distance from the gas's level): 12 were lower by 0.2 to 1.3 eV, and 14 higher by 0.2 to 1.0. So the fastest rate at 250 °C moved over a hundredfold on 17 of 75 faces. Both searches share their potentials and their rules for sites, and can miss the same path. These are calculated steps on ideal slabs, and no forecast of whether or where a film grows, even where the methods agree. A rule that we built on such steps called 22 of 50 published cases of selective deposition rightly (44%), where always saying “no selectivity” gets 25."], "members": [{"member": "bare Ru(0001)", "note": "Hf(NO₃)₄ → HfN₄O₁₂*, with its ring open, where the product has changes beyond this equation (1 NO₂ parted from the Hf). Its product has a HfN₃O₁₀ with no bond to the face or the layer. Whether that would stay wasn't calculated. Somewhere on its path inhibitors have moved across the face, with no barrier calculated for that.", "r²SCAN+rVV10": 1.61, "rev-vdW-DF2": 2.28, "optB88-vdW": 1.7}]}, {"quantity": "the whole precursor's adsorption energy on the layer with one molecule missing, in eV", "methods_and_checks": ["Plane-wave PAW DFT on slabs in the DFT code. Learned potentials proposed the structures, r²SCAN+rVV10 converged them, and any other method is a single point on those. Energies have no zero-point terms. Each member has the fastest of its searched reactions, by transition-state theory at 250 °C and 10 Pa, so the sort can change along the series. A product can fall back until its by-product leaves, or until a further step uses it up, which is assumed to take a second. An H atom that splits off an arriving molecule on a metal is assumed not to return. The layer is one packing in a small periodic cell, on an ideal slab, and a missing molecule repeats in every cell. A real layer has a range of gaps, and boundaries and dirt, and can spread aside to make room. A co-reactant can also change it, as by hydrolysing a silane's remaining ligands. So these numbers don't say whether a real film grows. No barrier in a layer has been checked against a measurement. Forty cases on layers were searched again, from another seed and with twice the effort. In r²SCAN+rVV10, 76 bound states moved by 0.06 eV on average (5% of the binding), and three were lower by 0.2 to 0.9 eV. 126 reactions' tops moved by 0.15 eV (13% of their mean distance from the gas's level): 12 were lower by 0.2 to 1.3 eV, and 14 higher by 0.2 to 1.0. So the fastest rate at 250 °C moved over a hundredfold on 17 of 75 faces. Both searches share their potentials and their rules for sites, and can miss the same path. These are calculated steps on ideal slabs, and no forecast of whether or where a film grows, even where the methods agree. A rule that we built on such steps called 22 of 50 published cases of selective deposition rightly (44%), where always saying “no selectivity” gets 25."], "members": [{"member": "bare Ru(0001)", "note": "It's held by a transfer of charge, with no bond, and so this depends on its coverage.", "r²SCAN+rVV10": -1.04, "rev-vdW-DF2": -0.99, "optB88-vdW": -1.31}]}, {"quantity": "the energy of the fastest reaction's top on the layer with one molecule missing, from the reactants, in eV", "methods_and_checks": ["Plane-wave PAW DFT on slabs in the DFT code. Learned potentials proposed the structures, r²SCAN+rVV10 converged them, and any other method is a single point on those. Energies have no zero-point terms. Each member has the fastest of its searched reactions, by transition-state theory at 250 °C and 10 Pa, so the sort can change along the series. A product can fall back until its by-product leaves, or until a further step uses it up, which is assumed to take a second. An H atom that splits off an arriving molecule on a metal is assumed not to return. The layer is one packing in a small periodic cell, on an ideal slab, and a missing molecule repeats in every cell. A real layer has a range of gaps, and boundaries and dirt, and can spread aside to make room. A co-reactant can also change it, as by hydrolysing a silane's remaining ligands. So these numbers don't say whether a real film grows. No barrier in a layer has been checked against a measurement. Forty cases on layers were searched again, from another seed and with twice the effort. In r²SCAN+rVV10, 76 bound states moved by 0.06 eV on average (5% of the binding), and three were lower by 0.2 to 0.9 eV. 126 reactions' tops moved by 0.15 eV (13% of their mean distance from the gas's level): 12 were lower by 0.2 to 1.3 eV, and 14 higher by 0.2 to 1.0. So the fastest rate at 250 °C moved over a hundredfold on 17 of 75 faces. Both searches share their potentials and their rules for sites, and can miss the same path. These are calculated steps on ideal slabs, and no forecast of whether or where a film grows, even where the methods agree. A rule that we built on such steps called 22 of 50 published cases of selective deposition rightly (44%), where always saying “no selectivity” gets 25."], "members": [{"member": "bare Ru(0001)", "note": "Hf(NO₃)₄ → HfN₄O₁₂*, with its ring open. Its top is a constrained structure, and no saddle. Somewhere on its path inhibitors have moved across the face, with no barrier calculated for that.", "r²SCAN+rVV10": -1.01, "rev-vdW-DF2": -0.6, "optB88-vdW": -1.24}]}]}